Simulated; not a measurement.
{"formula": "Rb3KPo2", "space_group": "P-4m2", "property": "band gap", "method": {"name": "HSE06, without phonons or spin–orbit coupling, but for the values that name the coupling", "program": "dft", "known_error": "We have no test against measurement on compounds of Po or At, and in our tests on 56 of Tl, Pb or Bi, HSE06 without spin–orbit coupling missed the measured gap by 0.5 eV on average, and was usually too wide."}, "notes": ["The change that spin–orbit coupling makes to the gap is from HSE06 made self-consistent with it.", "In our tests on 16 gaps under 4 eV, HSE06 with the coupling was 0.2 eV narrower than measured on average, and it can be 1 eV narrower in an ionic crystal.", "The remaining notes are on the crystal's structure and ground state.", "Nearly all the compounds of Po from which the hull is built are copies of like elements' compounds, so a missing competing phase is likelier than usual."], "structure": {"cell": {"a": 6.06, "c": 8.567}, "sites": [["Rb", "1a", 0, 0, 0], ["Rb", "1b", 0.5, 0.5, 0], ["Rb", "1c", 0.5, 0.5, 0.5], ["K", "1d", 0, 0, 0.5], ["Po", "2g", 0, 0.5, 0.2557]], "relaxed_in": "r²SCAN+rVV10", "starting_structure": "a guess, made by putting other elements into another crystal's structure, with its cell estimated from like compounds, by learned potentials and a fit to DFT's volumes"}, "values": {"band_gap_eV": 2.17, "gap_type": "indirect", "valence_top_at": "M", "conduction_bottom_at": "Γ", "least_direct_gap_eV": 2.23, "least_direct_gap_at": "Γ", "band_gap_with_spin_orbit_eV": 1.59, "gap_type_with_spin_orbit": "indirect, but nearly direct", "least_direct_gap_with_spin_orbit_eV": 1.62}, "ground_state": {"method": "r²SCAN+rVV10", "program": "dft", "energy_above_hull_meV_per_atom": 24, "band_gap_eV": 1.78, "band_gap_with_spin_orbit_eV": 1.27, "magnetic_order": "none"}, "run_times": {"this_property": ["HSE06 single point (6 atoms, 32 k-points): 13 s on 16 vCPUs (Intel Xeon).", "HSE06 single point with band energies (6 atoms, 18 k-points, bands at 2 k-points): 14 s on 16 vCPUs (Intel Xeon).", "HSE06+SOC single point with band energies (6 atoms, 18 k-points, bands at 2 k-points): 2.1 min on 16 vCPUs (Intel Xeon).", "Together these used 42 vCPU-minutes."]}}